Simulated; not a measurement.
{"property": "nucleation of a metal on a surface: a small cluster", "metal": "Mo", "atoms": 3, "substrate": "bare GaAs(110)", "series": ["Mo clusters on bare GaAs(110), by the number of atoms", "Clusters of 3 atoms on bare GaAs(110), by the metal", "Clusters of 3 Mo atoms, by the substrate"], "slab": "The slab was cut from the bulk crystal, with 5 atomic layers and a bare, relaxed back. The lowest 2 are held. Its cell has 60 atoms.", "method": "Plane-wave PAW DFT, with a dipole correction, a 2×2 k-mesh shifted off Γ and 0.03 eV of Gaussian smearing, from which the energies are extrapolated to none. r²SCAN+rVV10 (cutoff 450 eV) chose the structures. PBEsol (420 eV) and rev-vdW-DF2 (420 eV) relaxed those again wherever they give a value, with no wider search. All are on r²SCAN+rVV10's lattice. In the DFT code each final energy had a search for lower electronic states with collinear spins, which doesn't try every magnetic order. There is no spin–orbit, zero-point or thermal term, and no vibrations were calculated. The free atom is in each method's lowest state, which needn't be the real atom's.", "search": "The learned potentials PET-MAD-S v1.6.0 and PET-OMat-S v1.0.0 (with D3) and a third one relaxed 594 random, grown and altered starts, some of them as deep as the lone adatom, and any that split or came within 4.3 Å of its periodic image was dropped. r²SCAN+rVV10 at 450 eV on a 1×1 k-mesh shifted off Γ began to relax 12 of their low structures, and went on with 4, of which 1 had the full settings. A potential also chose some of the relaxations' steps, but every structure here ends on DFT's own forces (at most 0.06 eV/Å, or 0.08 in the other relaxed methods). The lone adatom was relaxed from a structure that another search had found.", "definitions": "On the learned potentials most of this metal's clusters break bonds of this surface, so flat and heaped ones aren't compared. The energies are of the lowest structure that was met by relaxing clusters onto the surface, and include any reaction, so the binding against free atoms is only a lower bound. A positive binding is a gain.", "known_errors": "This method missed our own marks against measurements. In r²SCAN+rVV10, dimers' binding on metals had a median error of 47% (0.09 eV; always guessing the measured median gives 34%), too strong in 6 of 14, with the right sign in 10 of 11 changes over 0.1 eV. Lone atoms' binding, nearly all on metals, had a median error of 26% (0.53 eV; always guessing the measured median gives 15%), too strong in 21 of 26, with the right sign in 48 of 62 changes over 0.1 eV. Whether the flat cluster of six is the lower gave the observed wetting in 50 of 59 pairs, and wrongly said 'wets' in 9 and 'does not wet' in 0, while guessing that metals alone are wetted gets 50. No nitride, silica or passivated face was among these. A search of twice the effort from another seed, on 5 random pairs of this sort, ended over 0.1 eV lower for 3 of 10 structures and as much higher for 1 (by at most 0.6 eV, or 4% of that one's binding against free atoms).", "doubts": ["Some of these results are doubtful; see the notes after them."], "energies_eV": {"binding per atom, against lone adatoms": {"r²SCAN+rVV10": 0.91, "PBEsol": 0.76, "rev-vdW-DF2": 0.76}, "energy per atom over the bulk metal": {"r²SCAN+rVV10": 1.98, "PBEsol": 1.85, "rev-vdW-DF2": 1.86}, "binding per atom, against free atoms": {"r²SCAN+rVV10": 4.01, "PBEsol": 5.27, "rev-vdW-DF2": 4.9}}, "agreement_on_the_sign": {"binding per atom, against lone adatoms": "all 3 methods agree"}, "structures_in_r²SCAN+rVV10": {"surface_cell_ang": [[11.98, 0.0], [0.0, 11.3]], "lowest": {"shape": "planar", "distances_between_neighbours_ang": [2.2, 2.65, 2.89], "each_atom's_nearest_in_the_slab_ang": ["Ga 2.48, Ga 2.50, As 2.57, Ga 2.67, As 2.68, As 2.76", "As 2.51, As 2.79", "As 2.53, As 2.54, As 2.57, Ga 2.63"], "heights_over_the_clean_slab's_highest_atom_but_H_ang": [-0.23, 0.86, -0.27], "slab_bonds_parted": {"As–Ga": 4}, "largest_move_of_a_slab_atom_but_H_ang": 2.56, "bader_charge_e": 1.44, "atoms'_Hirshfeld_moments_muB": [0.7, -0.9, 0.3], "moment_of_the_cell_muB": 0.0, "highest_filled_and_lowest_empty_level_on_the_mesh_from_the_vacuum_eV": [-4.74, -3.92], "binding_within_the_cluster_lifted_off_and_frozen_eV": 3.73, "binding_of_that_frozen_cluster_to_the_slab_eV": 8.29, "distance_to_its_periodic_image_ang": 9.5, "atoms_from_its_middle_ang": ["Mo -1.63 -0.33 -0.35", "Mo 0.74 -0.78 0.74", "Mo 0.88 1.11 -0.39"], "nearest_slab_atoms_ang": ["Ga -1.52 2.12 -0.72", "Ga -3.84 0.82 -0.10", "As -0.72 1.06 1.62", "As 2.58 2.93 0.08", "As 0.23 -0.32 -2.39", "Ga -1.79 -1.91 -2.50", "As -1.78 -2.99 -0.16", "As 2.22 -2.96 -0.17", "As -3.70 -0.39 -2.37"]}}, "lone_adatom": {"binding_against_the_free_atom_eV": {"r²SCAN+rVV10": 3.1, "PBEsol": 4.51, "rev-vdW-DF2": 4.14}, "in_r²SCAN+rVV10": {"each_atom's_nearest_in_the_slab_ang": ["As 2.23, Ga 2.39, Ga 2.43"], "heights_over_the_clean_slab's_highest_atom_but_H_ang": [-1.0], "slab_bonds_parted": {"As–Ga": 1}, "largest_move_of_a_slab_atom_but_H_ang": 1.8, "bader_charge_e": 0.46, "atoms'_Hirshfeld_moments_muB": [0.0], "moment_of_the_cell_muB": 0.0, "highest_filled_and_lowest_empty_level_on_the_mesh_from_the_vacuum_eV": [-5.17, -3.78]}}, "free_atom's_unpaired_electrons": {"r²SCAN+rVV10": 6.0, "PBEsol": 6.0, "rev-vdW-DF2": 6.0, "HSE06+D3(BJ)": 6.0}, "bulk_metal_cohesive_energy_eV": {"r²SCAN+rVV10": 5.99, "PBEsol": 7.12, "rev-vdW-DF2": 6.76}, "clean_slab_in_r²SCAN+rVV10": {"band_edges_from_the_vacuum_on_a_2x2_mesh_through_Gamma_eV": [-5.17, -4.16]}, "other_runs": "Those of the lone adatom, the clean slab and the other references are in this pair's record of two atoms, and each smaller cluster's in its own.", "notes_on_the_results": {"doubts": ["Under the lone adatom, a slab atom over 4.5 Å away moved by 0.5 Å, so its energy may include a change of the surface itself.", "The lone adatom lies 1.0 Å below the slab's highest atom but H, and so in the surface or a hollow of it.", "An atom of the lowest cluster of 2 lies 1.8 Å below the slab's highest atom but H, and so in the surface or a hollow of it.", "The lowest cluster of 2 lies at another depth than this size's, by over 1.5 Å. So a binding that counts from such a one includes a change of place, and can be large and of either sign.", "On the learned potentials, bonds of the slab parted under 62% of the clusters of four that were let down on it. Such structures are many, so a lower one may well have been missed, for the lone adatom too.", "The program questioned the state or energy of the lone adatom in HSE06+D3(BJ) (dispersion_reference_change)."]}, "run_times": ["relaxations with a learned potential, and not DFT, 2 runs (63 atoms): 8 to 13 s each on one shared H100.", "search for a cluster's structures on the learned potential PET-MAD-S v1.6.0 (63 atoms): 1,087 s on 8 vCPUs (AMD EPYC).", "search for a cluster's structures on the learned potential PET-OMat-S v1.0.0 (63 atoms): 535 s on 8 vCPUs (AMD EPYC).", "r²SCAN+rVV10 points of a first look at a cluster, in the DFT code, 4 runs (63 atoms): 311 to 830 s each on 8 vCPUs (AMD EPYC, Intel Xeon).", "r²SCAN+rVV10 points of a first look at a cluster (first steps chosen on PET-OMat-S v1.0.0, corrected to them), in the DFT code, 2 runs (63 atoms): 622 to 769 s each on 8 vCPUs (AMD EPYC, Intel Xeon).", "r²SCAN+rVV10 points of a first look at a cluster (first steps chosen on PET-MAD-S v1.6.0, corrected to them), in the DFT code, 2 runs (63 atoms): 243 to 369 s each on 8 vCPUs (AMD EPYC).", "r²SCAN+rVV10 points that relax a cluster (first steps chosen on PET-MAD-S v1.6.0, corrected to them), in the DFT code, 2 runs (63 atoms): 172 to 367 s each on 8 vCPUs (AMD EPYC, Intel Xeon).", "r²SCAN+rVV10 points that relax a cluster, in the DFT code (63 atoms): 64 s on 8 vCPUs (Intel Xeon).", "r²SCAN+rVV10 points that relax a cluster, with the search for lower states (first steps chosen on PET-MAD-S v1.6.0, corrected to them), in the DFT code (63 atoms): 445 s on 16 vCPUs (Intel Xeon).", "search for a cluster's structures at the lone adatom's depth, on the learned potential PET-MAD-S v1.6.0 (63 atoms): 123 s on 16 vCPUs (AMD EPYC).", "search for a cluster's structures at the lone adatom's depth, on the learned potential PET-OMat-S v1.0.0 (63 atoms): 102 s on 16 vCPUs (AMD EPYC).", "r²SCAN+rVV10 points of a first look at a cluster (first steps chosen on PET-MAD-S v1.6.0, corrected to them), in the DFT code, 2 runs (63 atoms): 25 to 36 s each on one H100.", "r²SCAN+rVV10 points of a first look at a cluster (first steps chosen on PET-OMat-S v1.0.0, corrected to them), in the DFT code, 2 runs (63 atoms): 23 to 39 s each on one H100.", "r²SCAN+rVV10 points that relax a cluster (first steps chosen on PET-MAD-S v1.6.0, corrected to them), in the DFT code (63 atoms): 32 s on one H100.", "PBEsol points that relax a cluster, with the search for lower states (first steps chosen on PET-MAD-S v1.6.0, corrected to them), in the DFT code (63 atoms): 216 s on 16 vCPUs (AMD EPYC).", "rev-vdW-DF2 points that relax a cluster, with the search for lower states (first steps chosen on PET-MAD-S v1.6.0, corrected to them), in the DFT code (63 atoms): 254 s on 16 vCPUs (AMD EPYC).", "r²SCAN+rVV10 single points of a cluster lifted off its slab, with the search for lower states, in the DFT code (3 atoms): 169 s on 8 vCPUs (AMD EPYC)."]}